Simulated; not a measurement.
{"formula": "Sc2RhGeSi", "space_group": "C2/m", "property": "orbital make-up of the electronic states", "method": {"name": "r²SCAN, with Löwdin's projections of the states", "program": "our DFT code", "known_error": "In our tests on 61 crystals, our DFT code and VASP agreed within 0.05 eV on a centre and 1 point on a share nine times in ten, but another choice of orbitals often changes a share by 10 to 60% of itself, and typically moves a centre by 0.1 eV, or by 0.3 for an early metal's d and 0.7 for a metal's p."}, "notes": ["Our DFT code projects the states on free atoms' orbitals, made orthogonal by Löwdin's method, and our own script averages over energy, so counts and shares are approximate.", "A shell's centre is the mean energy of the middle 80% of its filled states, over all its element's atoms, and its marks are the means around their 10% and 90% points. Its count includes its share of the bonds, so a formally empty shell has one too.", "Energies are from the Fermi level, and states are counted down to −12 eV, or −17 for Sc 3d, Ge 4s, Ge 4p and Si 3p. A shell may have gaps between its marks, so its centre is a mean and needn't be a level. Weight in a distant band can pull a mark far out, and the centre too.", "Densities of states are of both spins, and are converged to about 5%, except beside narrow peaks and in dips. Those at the Fermi level are averaged over about 0.1 eV, so beside a steep edge they take in its tail.", "The rest of the states lies in shells that aren't named, such as most elements' outer s, or in no orbital, as between the atoms. Most metals' empty p shells aren't projected on, so their neighbours' counts and shares take in part of that weight.", "The d shell of Sc is wide enough to take in part of the neighbours' states, so its weight in the filled states and at the Fermi level can be too high."], "structure": {"cell": {"a": 10.129, "b": 4.044, "c": 9.623, "beta": 118.27}, "sites": [["Sc", "4i", 0.0005, 0, 0.1715], ["Sc", "4i", 0.1805, 0, 0.6107], ["Rh", "4i", 0.2718, 0, 0.1245], ["Ge", "4i", 0.4738, 0, 0.6215], ["Si", "4i", 0.3628, 0, 0.9306]], "relaxed_in": "r²SCAN", "starting_structure": "a guess, made by putting other elements into another crystal's structure, and relaxing or resizing it with learned potentials"}, "values": {"filled_shells": {"Sc 3d": {"electrons_per_atom": 1.8, "centre_eV": -2.07, "lower_mark_eV": -6.3, "upper_mark_eV": -0.3}, "Rh 4d": {"electrons_per_atom": 8.4, "centre_eV": -3.21, "lower_mark_eV": -5.2, "upper_mark_eV": -1.3}, "Ge 4s": {"electrons_per_atom": 1.4, "centre_eV": -8.95, "lower_mark_eV": -10.4, "upper_mark_eV": -5.6}, "Ge 4p": {"electrons_per_atom": 3.2, "centre_eV": -2.86, "lower_mark_eV": -5.4, "upper_mark_eV": -1.1}, "Si 3p": {"electrons_per_atom": 3.0, "centre_eV": -3.73, "lower_mark_eV": -6.4, "upper_mark_eV": -0.9}}, "states_at_the_fermi_level_per_eV_per_atom": 0.48, "mean_states_per_eV_per_atom_in_ranges_from_the_fermi_level": {"−1.5 to 0 eV": 0.53, "−0.3 to 0 eV": 0.52, "0 to 0.3 eV": 0.5, "0 to 1.5 eV": 0.54}, "shares_at_the_fermi_level_percent": {"Sc 3d": 58, "Rh 4d": 18, "Si 3p": 10, "Ge 4p": 6, "the rest": 7}, "states_at_the_fermi_level_per_eV_per_atom_of_its_element": {"Sc 3d": 0.7, "Rh 4d": 0.43, "Ge 4s": 0.011, "Ge 4p": 0.14, "Si 3p": 0.25}}, "ground_state": {"method": "r²SCAN", "program": "our DFT code", "energy_above_hull_meV_per_atom": 5, "magnetic_order": "none"}, "notes_on_the_results": {"notes": ["Within 1.5 eV of the Fermi level the density of states, per eV and atom and averaged over about 0.1 eV, is highest (0.78) at +0.40 eV. Within 1.5 eV of the Fermi level it is lowest (0.31) at −0.70 eV."]}, "run_times": {"this_property": ["Our DFT code, r²SCAN single point with density of states (10 atoms, 10×10×10 k-mesh, 18×18×18 k-mesh for the density of states): 95 s on 16 vCPUs (AMD EPYC)."]}}